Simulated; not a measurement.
{"formula": "Y3BiO3", "space_group": "C2/m", "property": "Bader charges", "method": {"name": "r²SCAN, with Bader's analysis of the density", "program": "our DFT code", "known_error": "In our tests on over 100 crystals, our DFT code's and VASP's mean charges of an element differed by 0.01 e in the median, and by about 0.3 e at most, in perchlorates, where our DFT code's match a calculation with all the electrons."}, "notes": ["Sites are numbered by element in the order of the structure's list, and are given only where an element's atoms differ by 0.05 e or more.", "A Bader charge is not an oxidation state: in a salt it's usually smaller, and in an alloy it also counts how the atoms share the space.", "Our own script averages the atoms' charges, and gives any maximum of the density on a bond between two like atoms of a non-metal or metalloid to those atoms.", "The values leave out spin–orbit coupling."], "caution": "The crystal's structure or ground state is in some doubt; see the notes after the results.", "values": {"mean_charges_e": {"Y": 2.06, "Bi": -1.73, "O": -1.49}, "charges_of_unlike_sites_e": {"O1": -1.49, "O2": -1.45, "O3": -1.51}, "mean_basin_volumes_Å3": {"Y": 14.3, "Bi": 41.9, "O": 15.7}}, "structure": {"cell": {"a": 13.114, "b": 3.897, "c": 11.737, "beta": 118.43}, "sites": [["Y", "4i", 0.1221, 0, 0.4403], ["Y", "4i", 0.1291, 0, 0.9038], ["Y", "4i", 0.3459, 0, 0.795], ["Bi", "4i", 0.3815, 0, 0.3197], ["O", "4i", 0.0623, 0, 0.1911], ["O", "4i", 0.3108, 0, 0.5922], ["O", "4i", 0.3374, 0, 0.9857]], "relaxed_in": "r²SCAN", "starting_structure": "a guess, made by putting other elements into another crystal's structure, and relaxing or resizing it with learned potentials"}, "ground_state": {"method": "r²SCAN", "program": "our DFT code", "energy_above_hull_meV_per_atom": 36, "magnetic_order": "none"}, "notes_on_the_results": {"notes": ["The remaining notes are on the crystal's structure and ground state.", "In r²SCAN, a gap as narrow as this crystal's is often half the real one, or less."]}, "run_times": {"this_property": ["Our DFT code, r²SCAN single point with Bader charges (14 atoms, 160 k-points): 8 s on 16 vCPUs (AMD EPYC)."]}}